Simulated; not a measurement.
{"material": "amorphous Ge₂₇Sb₁₃Se₃₁.₈S₂₈.₂", "family": "chalcogenide glasses", "design": {"Ge": 27, "As": 0, "Sb": 13, "Si": 0, "Ga": 0, "chalcogens": {"Se": 53, "S": 47}}, "nominal_atomic_percent": {"Ge": 27, "Sb": 13, "Se": 31.8, "S": 28.2}, "method": "One small cell of this glass, which a learned potential quenched from the melt. r²SCAN-D3 in the DFT code relaxed the atoms without spin, in a cell whose volume the potential had set, and HSE06 was run on the result. A gap lies between a cell's highest filled and lowest empty levels at Γ. The gap without tail states leaves about four orbitals per hundred atoms out of each band. The formation energy is from the elements' crystals, with no correction. The quench is many orders of magnitude faster than any real melt's, and the glass has no hydrogen or pores, so a deposited film may be denser or lighter. This composition may crystallise or unmix when it is really melted. In tests r²SCAN-D3 lowered the potential's resting cells by 20 to 75 meV/atom, so the potential's structures are approximate.", "check_against_measurements": "None of these values has been checked against measurements.", "atoms_in_the_cell": {"Ge": 21, "S": 22, "Sb": 10, "Se": 25}, "shows_crystalline_order": false, "formation_energy_ev_per_atom": -0.216, "r2scan_gap_ev": 0.963, "r2scan_gap_without_tail_states_ev": 1.789, "hse06_gap_ev": 1.355, "hse06_gap_without_tail_states_ev": 2.256, "relaxation": {"converged": true, "steps": 31, "energy_change_ev": -3.38, "largest_force_left_ev_per_angstrom": 0.041}, "structure_from_the_learned_potential": {"cubic_cell_side_angstrom": 13.115, "positions_angstrom": {"Ge": [[3.968, 9.489, 1.684], [9.265, 2.986, 11.686], [5.654, 7.202, 0.737], [10.792, 8.434, 4.238], [12.52, 5.52, 3.389], [4.054, 11.164, 10.652], [8.326, 9.525, 6.62], [4.782, 11.746, 7.133], [11.294, 8.018, 10.181], [8.232, 0.516, 3.372], [12.297, 2.175, 10.156], [4.461, 5.031, 6.437], [0.636, 8.873, 2.042], [2.05, 0.396, 4.039], [7.523, 4.79, 4.331], [7.334, 5.071, 12.781], [7.976, 12.601, 5.698], [6.36, 12.275, 0.591], [5.238, 1.704, 5.434], [4.604, 8.543, 8.345], [1.038, 2.475, 2.03]], "S": [[10.847, 3.867, 10.375], [3.442, 9.767, 6.617], [5.772, 10.688, 9.062], [7.295, 7.258, 12.345], [1.198, 3.128, 9.83], [9.205, 4.193, 0.458], [0.858, 9.818, 0.027], [7.354, 11.096, 12.101], [0.279, 5.122, 5.41], [6.492, 10.859, 5.662], [2.387, 9.587, 3.268], [0.718, 12.528, 5.546], [9.509, 0.826, 12.091], [5.673, 5.001, 1.154], [9.313, 3.235, 5.036], [2.077, 2.643, 4.0], [10.489, 6.416, 3.336], [11.88, 9.82, 2.841], [7.53, 11.692, 2.338], [12.843, 6.741, 9.198], [5.911, 8.639, 2.418], [8.756, 9.202, 4.335]], "Sb": [[0.986, 1.15, 7.346], [1.899, 7.075, 5.524], [2.109, 1.749, 11.686], [11.193, 6.278, 7.424], [11.593, 10.223, 12.693], [8.729, 3.21, 7.432], [11.56, 1.828, 4.619], [1.381, 10.271, 8.09], [8.036, 12.794, 10.47], [5.727, 1.428, 10.918]], "Se": [[3.893, 5.885, 4.315], [0.883, 6.503, 1.844], [12.792, 0.916, 12.1], [7.142, 3.756, 10.701], [11.794, 10.348, 10.048], [11.94, 8.528, 6.301], [5.986, 2.91, 3.591], [11.686, 0.784, 8.338], [9.702, 11.611, 6.94], [11.896, 3.355, 2.338], [3.804, 2.791, 6.952], [2.091, 3.68, 0.318], [4.32, 12.844, 4.35], [4.049, 11.678, 0.787], [1.081, 0.098, 1.885], [11.029, 7.7, 12.5], [6.916, 1.124, 7.162], [2.908, 6.168, 7.83], [3.565, 7.895, 13.078], [2.727, 9.064, 10.021], [6.051, 1.504, 0.362], [10.592, 13.089, 3.176], [2.329, 12.528, 9.041], [9.349, 7.354, 8.981], [6.876, 5.2, 6.809]]}}, "structure_relaxed_by_dft": {"cubic_cell_side_angstrom": 13.115, "positions_angstrom": {"Ge": [[3.983, 9.311, 1.576], [9.167, 2.877, 11.41], [5.34, 6.95, 0.33], [10.769, 8.217, 4.513], [12.585, 5.43, 3.493], [5.009, 10.762, 11.009], [8.25, 9.513, 6.607], [4.997, 11.664, 7.218], [10.856, 8.167, 10.743], [8.401, 0.515, 2.99], [12.28, 2.076, 10.032], [4.69, 5.379, 7.602], [0.651, 8.861, 2.227], [2.41, 0.676, 3.884], [6.799, 5.636, 4.361], [7.133, 4.948, 12.252], [8.051, 12.519, 5.34], [6.691, 12.014, 0.561], [5.325, 2.12, 5.42], [4.007, 8.455, 8.608], [1.219, 2.579, 1.886]], "S": [[10.93, 3.804, 10.376], [3.268, 9.842, 6.748], [6.121, 10.489, 8.888], [6.834, 7.115, 11.793], [1.21, 3.026, 9.785], [8.981, 4.184, 0.113], [0.581, 9.871, 0.263], [7.591, 10.852, 11.946], [0.337, 5.028, 5.495], [6.468, 10.806, 5.508], [2.515, 9.578, 3.257], [1.082, 12.793, 5.372], [9.45, 0.741, 11.736], [5.446, 4.744, 0.587], [9.461, 2.959, 4.701], [2.26, 2.913, 3.821], [10.529, 6.204, 3.599], [11.994, 9.675, 3.278], [8.056, 11.448, 2.144], [12.58, 7.046, 9.857], [5.843, 8.195, 2.116], [8.731, 8.897, 4.336]], "Sb": [[1.097, 1.488, 7.186], [1.886, 7.014, 5.659], [2.009, 1.495, 11.632], [11.098, 6.307, 8.042], [11.227, 10.341, 0.11], [8.901, 3.082, 7.055], [11.631, 1.8, 4.57], [1.329, 10.728, 8.088], [7.961, 12.465, 10.096], [5.333, 0.469, 10.742]], "Se": [[4.598, 6.608, 5.415], [1.005, 6.493, 2.046], [12.617, 0.732, 11.936], [7.162, 3.582, 10.315], [11.307, 10.494, 10.604], [11.82, 8.414, 6.632], [6.143, 3.363, 3.658], [11.742, 0.846, 8.077], [9.698, 11.586, 6.728], [12.028, 3.349, 2.33], [3.802, 3.03, 6.921], [1.86, 3.709, 13.094], [4.67, 0.123, 4.209], [4.354, 11.529, 0.948], [1.385, 0.224, 1.757], [10.475, 7.866, 13.049], [6.986, 1.156, 6.972], [2.226, 6.415, 8.098], [3.215, 7.832, 12.965], [2.465, 9.724, 10.175], [6.121, 1.128, 0.026], [10.824, 13.016, 3.16], [2.319, 12.991, 8.813], [9.118, 7.333, 9.365], [7.556, 5.251, 6.742]]}}, "run_times": ["a learned potential's quench at 0.5 K/ps in LAMMPS, 4 melts to a run, 4 runs (400 to 401 atoms): 4,846 to 6,051 s each on 4 vCPUs (AMD EPYC, Intel Xeon).", "a learned potential's quench of 6 small cells in LAMMPS (78 atoms): 240 s on 4 vCPUs (AMD EPYC).", "r²SCAN-D3 relaxation, 6 runs (77 to 78 atoms): 178 to 326 s each on 16 vCPUs (AMD EPYC, Intel Xeon).", "r²SCAN-D3 single point, 6 runs (77 to 78 atoms): 8 to 14 s each on 16 vCPUs (AMD EPYC).", "HSE06 single point, 6 runs (77 to 78 atoms): 32 to 43 s each on 16 vCPUs (AMD EPYC, Intel Xeon)."]}